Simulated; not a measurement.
{"series": "Wet etching by OH⁻, with no further water molecules: Si–SiH₃, with H or SiH₃ on the centre", "what_changes": "the number of SiH₃ groups on the centre", "about": "These values are gathered from the members' own records, and the series may have further members that aren't given here. A pair of members is compared in the methods that have both. The methods disagree on it if two put it in opposite orders, each by more than any stated margin, and it's otherwise too close to tell if one is within that margin. Signs are counted likewise. A percentage is null where the mean size is within the margin. Agreement between methods doesn't show that they're right.", "quantities": [{"quantity": "the free-energy barrier at 25 °C, in kJ/mol, as the largest rise from the separate reactants, their complex or an intermediate", "methods_and_checks": ["Each cluster is a free molecule, whose name gives the bond that breaks after a dash, or as atoms 1 and 2 of its SMILES, and one step's rate isn't a film's etch rate. The functionals' values are def2-TZVPD single points by PySCF 2.15.1, in SMD water unless another continuum is named, on B3LYP-D4's structures, which a learned potential proposed, and with B3LYP-D4's vibrations. Any CCSD(T) is Psi4 1.11's DLPNO, with MP2's correction to the basis limit and ωB97M-V's solvation. The separate reactants are the cluster alone, and the etchant with its waters, each at 1 mol/L but for water, which is pure. Every method's barrier is along the path whose top is the lowest found by ωB97M-V, though it may start from a minimum beside that path, and every method's highest free energy is on that same path, which needn't be the lowest by the other methods. These calculations missed their check against measurements. ωB97M-V's barriers are 13 kJ/mol (17%) off on average for molecules in water, and order 49 of 53 clearly different pairs rightly, but its differences are about as far off as the measured ones are large. Against films' etch rates it's 27 kJ/mol (30%) off for Si, Ge and their compounds, and 44 (54%) too low for metals' oxides. It orders only 24 of 35 clear pairs of films rightly, and wrongly makes nitride faster than silica in dilute HF, and Ge slower than Si in H₂O₂.", "The continuum alone hydrates a small ion too weakly, so with few waters the separate reactants lie too high, by tens of kJ/mol where there are none, and the levels above them are too low. The barrier can still be much higher, with so little water to carry a proton or hydrate the group that leaves.", "Water's own path also runs in such a bath, so a barrier above water's doesn't mean that this etchant slows the step."], "members": [{"member": "SiH₃–SiH₃", "note": "Associative. Its record lists a doubt.", "ωB97M-V": 27.8, "PBE0-D3(BJ)": 30.7, "r²SCAN-D4": 25.4, "LC-ωPBE-D3(BJ)": 33.1, "CCSD(T)": 31.5, "ωB97M-V in C-PCM": 18.6}, {"member": "SiH₂(SiH₃)–SiH₃", "note": "Associative.", "ωB97M-V": 28.3, "PBE0-D3(BJ)": 32.3, "r²SCAN-D4": 25.9, "LC-ωPBE-D3(BJ)": 33.7, "CCSD(T)": 31.6, "ωB97M-V in C-PCM": 22.6}, {"member": "SiH(SiH₃)₂–SiH₃", "note": "Associative.", "ωB97M-V": 30.3, "PBE0-D3(BJ)": 34.8, "r²SCAN-D4": 28.2, "LC-ωPBE-D3(BJ)": 36.7, "CCSD(T)": 35.1, "ωB97M-V in C-PCM": 24.9}], "agreement": {"margin": 4.0, "all methods": {"on_each_member's_sign": {"agree": 3, "disagree": 0}, "on_each_pair's_order": {"agree": 0, "disagree": 0, "too_close_to_tell": 3}}, "PBE0-D3(BJ) against ωB97M-V": {"on_each_member's_sign": {"agree": 3, "disagree": 0}, "on_each_pair's_order": {"agree": 0, "disagree": 0, "too_close_to_tell": 3}, "mean_difference": 3.8, "mean_absolute_difference_as_percent_of_the_mean_size": 13.2, "mean_absolute_difference_in_changes_between_members_as_percent_of_their_mean_size": null}, "r²SCAN-D4 against ωB97M-V": {"on_each_member's_sign": {"agree": 3, "disagree": 0}, "on_each_pair's_order": {"agree": 0, "disagree": 0, "too_close_to_tell": 3}, "mean_difference": -2.3, "mean_absolute_difference_as_percent_of_the_mean_size": 8.0, "mean_absolute_difference_in_changes_between_members_as_percent_of_their_mean_size": null}, "LC-ωPBE-D3(BJ) against ωB97M-V": {"on_each_member's_sign": {"agree": 3, "disagree": 0}, "on_each_pair's_order": {"agree": 0, "disagree": 0, "too_close_to_tell": 3}, "mean_difference": 5.7, "mean_absolute_difference_as_percent_of_the_mean_size": 19.8, "mean_absolute_difference_in_changes_between_members_as_percent_of_their_mean_size": null}, "CCSD(T) against ωB97M-V": {"on_each_member's_sign": {"agree": 3, "disagree": 0}, "on_each_pair's_order": {"agree": 0, "disagree": 0, "too_close_to_tell": 3}, "mean_difference": 3.93, "mean_absolute_difference_as_percent_of_the_mean_size": 13.7, "mean_absolute_difference_in_changes_between_members_as_percent_of_their_mean_size": null}, "ωB97M-V in C-PCM against ωB97M-V": {"on_each_member's_sign": {"agree": 3, "disagree": 0}, "on_each_pair's_order": {"agree": 0, "disagree": 0, "too_close_to_tell": 3}, "mean_difference": -6.77, "mean_absolute_difference_as_percent_of_the_mean_size": 23.5, "mean_absolute_difference_in_changes_between_members_as_percent_of_their_mean_size": null}}}, {"quantity": "the path's highest free energy above the separate reactants at 25 °C, in kJ/mol", "methods_and_checks": ["Each cluster is a free molecule, whose name gives the bond that breaks after a dash, or as atoms 1 and 2 of its SMILES, and one step's rate isn't a film's etch rate. The functionals' values are def2-TZVPD single points by PySCF 2.15.1, in SMD water unless another continuum is named, on B3LYP-D4's structures, which a learned potential proposed, and with B3LYP-D4's vibrations. Any CCSD(T) is Psi4 1.11's DLPNO, with MP2's correction to the basis limit and ωB97M-V's solvation. The separate reactants are the cluster alone, and the etchant with its waters, each at 1 mol/L but for water, which is pure. Every method's barrier is along the path whose top is the lowest found by ωB97M-V, though it may start from a minimum beside that path, and every method's highest free energy is on that same path, which needn't be the lowest by the other methods. These calculations missed their check against measurements. ωB97M-V's barriers are 13 kJ/mol (17%) off on average for molecules in water, and order 49 of 53 clearly different pairs rightly, but its differences are about as far off as the measured ones are large. Against films' etch rates it's 27 kJ/mol (30%) off for Si, Ge and their compounds, and 44 (54%) too low for metals' oxides. It orders only 24 of 35 clear pairs of films rightly, and wrongly makes nitride faster than silica in dilute HF, and Ge slower than Si in H₂O₂.", "The continuum alone hydrates a small ion too weakly, so with few waters the separate reactants lie too high, by tens of kJ/mol where there are none, and the levels above them are too low. The barrier can still be much higher, with so little water to carry a proton or hydrate the group that leaves.", "Water's own path also runs in such a bath, so a barrier above water's doesn't mean that this etchant slows the step."], "members": [{"member": "SiH₃–SiH₃", "ωB97M-V": 27.8, "PBE0-D3(BJ)": 30.7, "r²SCAN-D4": 25.4, "LC-ωPBE-D3(BJ)": 33.1, "CCSD(T)": 31.5, "ωB97M-V in C-PCM": 18.6}, {"member": "SiH₂(SiH₃)–SiH₃", "ωB97M-V": 28.3, "PBE0-D3(BJ)": 32.3, "r²SCAN-D4": 25.9, "LC-ωPBE-D3(BJ)": 33.7, "CCSD(T)": 31.6, "ωB97M-V in C-PCM": 22.6}, {"member": "SiH(SiH₃)₂–SiH₃", "ωB97M-V": 30.3, "PBE0-D3(BJ)": 34.8, "r²SCAN-D4": 28.2, "LC-ωPBE-D3(BJ)": 36.7, "CCSD(T)": 35.1, "ωB97M-V in C-PCM": 21.2}], "agreement": {"margin": 4.0, "all methods": {"on_each_member's_sign": {"agree": 3, "disagree": 0}, "on_each_pair's_order": {"agree": 0, "disagree": 0, "too_close_to_tell": 3}}, "PBE0-D3(BJ) against ωB97M-V": {"on_each_member's_sign": {"agree": 3, "disagree": 0}, "on_each_pair's_order": {"agree": 0, "disagree": 0, "too_close_to_tell": 3}, "mean_difference": 3.8, "mean_absolute_difference_as_percent_of_the_mean_size": 13.2, "mean_absolute_difference_in_changes_between_members_as_percent_of_their_mean_size": null}, "r²SCAN-D4 against ωB97M-V": {"on_each_member's_sign": {"agree": 3, "disagree": 0}, "on_each_pair's_order": {"agree": 0, "disagree": 0, "too_close_to_tell": 3}, "mean_difference": -2.3, "mean_absolute_difference_as_percent_of_the_mean_size": 8.0, "mean_absolute_difference_in_changes_between_members_as_percent_of_their_mean_size": null}, "LC-ωPBE-D3(BJ) against ωB97M-V": {"on_each_member's_sign": {"agree": 3, "disagree": 0}, "on_each_pair's_order": {"agree": 0, "disagree": 0, "too_close_to_tell": 3}, "mean_difference": 5.7, "mean_absolute_difference_as_percent_of_the_mean_size": 19.8, "mean_absolute_difference_in_changes_between_members_as_percent_of_their_mean_size": null}, "CCSD(T) against ωB97M-V": {"on_each_member's_sign": {"agree": 3, "disagree": 0}, "on_each_pair's_order": {"agree": 0, "disagree": 0, "too_close_to_tell": 3}, "mean_difference": 3.93, "mean_absolute_difference_as_percent_of_the_mean_size": 13.7, "mean_absolute_difference_in_changes_between_members_as_percent_of_their_mean_size": null}, "ωB97M-V in C-PCM against ωB97M-V": {"on_each_member's_sign": {"agree": 3, "disagree": 0}, "on_each_pair's_order": {"agree": 0, "disagree": 0, "too_close_to_tell": 3}, "mean_difference": -8.0, "mean_absolute_difference_as_percent_of_the_mean_size": 27.8, "mean_absolute_difference_in_changes_between_members_as_percent_of_their_mean_size": null}}}]}